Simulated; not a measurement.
{"formula": "Sr6Ir5O15", "space_group": "R32", "property": "magnetic ordering temperature, exchange couplings and magnons", "method": {"name": "r²SCAN fit to collinear orders' energies, with a classical Monte Carlo", "program": "The DFT code and UppASD 6.0.2", "known_error": "On insulators in our tests, it came within a quarter of the measured ordering temperature for 8 of 17, and was mostly too high."}, "notes": ["These values belong to the calculated collinear order, which may well not be the real one, and another order would have others.", "The couplings are from the energies of collinear orders, with the relaxed crystal held. 6 runs were made, in cells of up to 52 atoms. The k-meshes have 24 to 30 points. The order's distortion, which is averaged out of the structure, is left out of these runs too. It lowers the calculated order, so the model can understate that order's stability and its ordering temperature.", "The Curie–Weiss temperature is much rougher than an ordering temperature, and can have the wrong sign where couplings compete.", "With the same couplings, quantum spins S would have mean-field and Curie–Weiss temperatures (S + 1)/S times as large as these classical ones.", "An element's sites are numbered as they come in the structure.", "The values leave out spin–orbit coupling.", "The remaining notes are on the crystal's structure and ground state.", "The ground state's two gaps alone don't show whether spin–orbit coupling has inverted the bands.", "With spin–orbit coupling a gap in r²SCAN is usually too narrow, unless the bands are inverted, so it needn't be nearer the real one than the gap without.", "The magnetic orders were compared without spin–orbit coupling, which is strong on Ir, and can change which is lowest.", "r²SCAN can choose the wrong magnetic order, or give one to a crystal that really has none."], "caution": "Some of these results are doubtful; see the notes after them.", "structure": {"cell": {"a": 9.604, "c": 13.398}, "sites": [["Sr", "9d", 0.6459, 0, 0], ["Sr", "9e", 0.3245, 0, 0.5], ["Ir", "3a", 0, 0, 0], ["Ir", "6c", 0, 0, 0.2113], ["Ir", "6c", 0, 0, 0.4061], ["O", "9e", 0.8317, 0, 0.5], ["O", "18f", 0.016, 0.1747, 0.6879], ["O", "18f", 0.038, 0.8705, 0.1086]], "relaxed_in": "r²SCAN", "starting_structure": "a guess, made by putting other elements into another crystal's structure, and relaxing or resizing it with learned potentials"}, "values": {"curie_temperature_K": null}, "ground_state": {"method": "r²SCAN", "program": "dft", "energy_above_hull_meV_per_atom": 46, "magnetic_order": "ferromagnetic", "kind_of_order_is_decided_in_this_method": false}, "notes_on_the_results": {"notes": ["Those differ slightly, which adds to the error of any difference between the runs, and can by itself fail a check.", "The fit is too poor for any of the figures below to be given as a value. Such a misfit comes from couplings of more than two spins, from orbitals that are filled differently in different orders, or from longer couplings than could be fitted.", "They are fitted to E = −Σ J e·e over pairs of unit vectors, so a positive J favours parallel spins. There is 1 coupling, out to 7.1 Å, which takes in those of longer bonds. The fit misses the energies by 7.3 meV per spin, where those energies span 24 meV per spin. The spins are Ir1 1.0 μB, by the orders' net moments.", "The chief couplings in meV, each with the first atom's number of such neighbours: Ir1–Ir1 +2.48 (6 at 7.12 Å).", "All of one atom's couplings add up to: Ir1 +14.9 meV.", "In the model this order is stable against every small turn, so no spiral, canting or other order lies lower.", "In a classical Monte Carlo (UppASD) it orders at 41 K, against 57 K in mean field. The Curie–Weiss temperature is +57 K for these classical spins.", "Magnons, by UppASD's linear spin-wave theory without anisotropy: their band is 59 meV wide, and the stiffness D of ħω = Dq² is 249 meV Å², the geometric mean of three principal values that run from 230 to 300. That is an exchange stiffness A of 0.28 pJ/m.", "The remaining notes are on the crystal's structure and ground state.", "The magnetic order is undecided, since the lowest states are too close to rank with confidence. The spins lie 7.1 Å or more apart and hardly couple, so they would be paramagnetic at all but the lowest temperatures.", "A distortion to a lower symmetry strains the crystal by up to 0.2% and shifts atoms by up to 0.05 Å, which is averaged out in the structure that is given.", "Without a U, the gap in r²SCAN of a compound with moments on an open d shell can be several times too narrow."]}, "run_times": {"this_property": ["r²SCAN single point, 2 runs (52 atoms, 3×3×3 k-mesh, spin-polarised): 48 to 68 s each on 16 vCPUs (AMD EPYC).", "r²SCAN single point, 4 runs (52 atoms, spin-polarised): from 38 s (24 k-points) to 59 s (30 k-points) on 16 vCPUs (AMD EPYC), summing to 3.0 min.", "UppASD, classical Heisenberg Monte Carlo temperature scan with the model's ground state and spin waves (1 spin and 3 couplings per cell, supercells of some thousands of spins): 21 s on 16 vCPUs (AMD EPYC).", "Together these used 84 vCPU-minutes."]}}